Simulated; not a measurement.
{"material": "Pnma YScO₃(100) on Pm-3m K₃OI(100)", "family": "junctions of semiconductors and insulators", "design": {"substrate": "K3OI", "film": "YScO3", "fit": 1}, "method": "One abrupt interface between two stoichiometric slabs in vacuum, at 0 K, with the film strained to the substrate. Indices are on the axes of each space group's standard setting. Each crystal was relaxed beforehand in r²SCAN+rVV10 in VASP. The learned potential PET-MAD ranked its faces and endings, and with D3 chose the arrangement, and but for magnetic metals and some other magnets set the film's thinning and inner displacements and each slab's far face, which DFT holds as they are. r²SCAN+rVV10 in our DFT code (PAW, 480 eV, dipole correction) relaxed up to 6 Å on each side of the interface, and the same atoms of each slab alone, for up to three pairs of endings. The values are those of the pair with the highest work of separation less the cost of its two cuts, which is the potential's less what the bare slabs gain in DFT. Band edges are those of the unstrained bulk crystals in HSE06, plus any spin–orbit shift from r²SCAN in VASP, lined up by the atoms' potentials in each slab's middle, and followed to the interface along any field there.", "check_against_measurements": {"summary": "The valence offsets were compared with published measurements on 103 pairs, whatever face was measured, and the conduction offsets on 40, many of them derived from measured gaps. They were 0.91 and 0.93 eV off (root mean square). Half of the valence offsets were within 0.38 eV, but 19 missed by over 1 eV, and the worst by 3.9 eV. Sorted afterwards, those with a face that is said to be made neutral by a partly filled plane, or with a warning of a field, did no better than predicting no change, and those with a gap of over 6 eV were about 1.2 eV off. The work and the dipole are unchecked. About a fifth of the library was added after this comparison: most of its magnets, ordered alloys and semimetals, every crystal of over 24 atoms, and those with Pr, Nd or a noble gas.", "properties": {"valence offset": {"bar": "missed, with a mean error in a change of 0.92 eV, against a bar of 0.35 and 1.76 for predicting no change", "least_change_taken_as_resolved": "0.95 eV"}, "conduction offset": {"bar": "missed, with a mean error in a change of 0.70 eV, against a bar of 0.35 and 1.42 for predicting no change", "least_change_taken_as_resolved": "0.95 eV"}}}, "warnings": ["Nothing tests how far the two crystals would react in time, or whether this interface could be grown. Other faces, endings or oxygen contents can give very different values."], "caution": "Some of these results are doubtful; see the notes after them.", "substrate": {"formula": "K3OI", "space_group": "Pm-3m", "lattice_lengths_A": [5.258, 5.258, 5.258], "face": "(100)", "cells_in_the_ending": 1, "outer_planes_before_relaxing": "K₂O, KI at 2.6 Å", "on_the_relaxed_bare_face": "each element's outermost atom lies at a depth of 0.0 Å for K, 0.2 Å for O and 2.7 Å for I", "hse06_gap_eV": 2.36, "r2scan_rvv10_gap_without_spin_orbit_coupling_eV": 1.57, "spin_orbit_coupling_included": true, "bare_ionisation_energy_eV": 3.17, "bare_electron_affinity_eV": 0.82}, "film": {"formula": "YScO3", "space_group": "Pnma", "lattice_lengths_A": [5.715, 7.888, 5.417], "face": "(100)", "cells_in_the_ending": 1, "outer_planes_before_relaxing": "O₂, YO at 0.8 Å, Sc₂ at 1.1 Å, YO at 1.4 Å", "on_the_relaxed_bare_face": "each element's outermost atom lies at a depth of 0.0 Å for O, 0.6 Å for Y and 0.9 Å for Sc", "note": "The lattice lengths are the unstrained crystal's, and the bare levels the strained film's.", "hse06_gap_eV": 6.3, "r2scan_rvv10_gap_without_spin_orbit_coupling_eV": 5.03, "spin_orbit_coupling_included": true, "bare_ionisation_energy_eV": 7.08, "bare_electron_affinity_eV": 0.78}, "fit": "2 cells of YScO₃(100) on 3 of K₃OI(100), with [001] along [010], in 82.9 Å² and 200 atoms; the film is strained by +0.0% and −2.9% in the plane and +1.1% along its normal", "values": {"valence_offset_eV": -0.78, "conduction_offset_eV": 3.17, "work_of_separation_J_per_m2": 1.35, "shortest_distance_across_A": 2.19, "interface_dipole_eV": 3.13, "alignment": "straddling (type I), with the lower conduction edge in K₃OI and the higher valence edge in K₃OI"}, "standard_errors": {}, "definitions": {"valence_offset_eV": "The film's valence edge less the substrate's.", "conduction_offset_eV": "The film's conduction edge less the substrate's.", "work_of_separation_J_per_m2": "The energy to part the interface into two relaxed slabs, with the film still strained.", "shortest_distance_across_A": "The shortest distance between an atom of the substrate and one of the film.", "interface_dipole_eV": "How far joining raises the film's levels against the substrate's, from where a common vacuum level puts them."}, "search": ["the learned potential PET-MAD, with D3's dispersion, relaxed 32 placings of 2 pairs of endings, and has a work of separation of 1.44 J/m² for this one", "K₃OI ends, before relaxing and in one cell of its face, in K₂O, KI at 2.6 Å", "YScO₃ ends, before relaxing and in one cell of its face, in O₂, YO at 0.8 Å, Sc₂ at 1.1 Å, YO at 1.4 Å"], "other_endings": ["in the same DFT with K₃OI ending in KI, K₂O at 2.6 Å, which ranks 0.76 J/m² behind: valence offset −2.51 eV, conduction offset +1.44 eV, dipole +0.89 eV and work of separation 0.59 J/m², with a bare ionisation energy of 3.68 eV for K₃OI and O–K nearest across (its joined cell's furthest atom, of I, moved 0.60 Å)"], "bonding": "shortest distance across 2.19 Å (Sc–O, the film's atom first); contacts within 1.17 times their covalent radii and 0.7 Å of both atoms' shortest: Sc–O 2.4 per nm² at 2.19–2.20 Å, Y–O 2.4 per nm² at 2.23 Å, O–K 12.1 per nm² at 2.54–3.12 Å, Y–K 1.2 per nm² at 3.14 Å, Sc–K 1.2 per nm² at 3.33 Å", "structure": {"cell_A": [[5.258, 0.0, 0.0], [0.0, 15.774, 0.0], [0.0, 0.0, 53.76]], "symbols": "K I K K O K I K K O K I K K O K I K K O K I K K O K I K K O K I K K O K I K K O K I K K O K I K K O K I K K O K I K K O O O Y O Sc Sc O Y O O O O Y O Sc Sc O Y O O O O Y O Sc Sc O Y O O O O Y O Sc Sc O Y O O O O Y O Sc Sc O Y O O O O Y O Sc Sc O Y O O O O Y O Sc Sc O Y O O O O Y O Sc Sc O Y O O O O Y O Sc Sc O Y O O O O Y O Sc Sc O Y O O O O Y O Sc Sc O Y O O O O Y O Sc Sc O Y O O O O Y O Sc Sc O Y O O O O Y O Sc Sc O Y O O", "substrate_atoms": 60, "positions_from_the_learned_potential_A": [[2.63, 2.63, 6.86], [5.25, 0.0, 6.95], [0.01, 2.64, 9.45], [2.62, 0.0, 9.45], [2.63, 2.63, 9.39], [2.63, 2.63, 12.04], [0.0, 0.0, 12.04], [0.0, 2.63, 14.67], [2.63, 0.0, 14.67], [2.63, 2.63, 14.67], [2.63, 2.63, 17.3], [0.0, 0.0, 17.3], [0.0, 2.63, 19.93], [2.63, 0.0, 19.93], [2.63, 2.63, 19.93], [2.61, 2.63, 22.54], [5.25, 15.5, 22.66], [5.12, 2.59, 25.76], [2.36, 0.38, 25.77], [2.58, 2.59, 24.91], [2.63, 7.89, 6.86], [5.25, 5.26, 6.95], [0.01, 7.89, 9.45], [2.62, 5.26, 9.45], [2.63, 7.89, 9.39], [2.63, 7.89, 12.04], [0.0, 5.26, 12.04], [0.0, 7.89, 14.67], [2.63, 5.26, 14.67], [2.63, 7.89, 14.67], [2.63, 7.89, 17.3], [0.0, 5.26, 17.3], [0.0, 7.89, 19.93], [2.63, 5.26, 19.93], [2.63, 7.89, 19.93], [2.62, 7.87, 22.44], [5.25, 5.5, 22.67], [5.01, 7.41, 25.75], [2.42, 4.76, 25.85], [2.77, 7.4, 27.02], [2.63, 13.15, 6.86], [5.25, 10.52, 6.95], [0.01, 13.15, 9.45], [2.62, 10.52, 9.45], [2.63, 13.15, 9.39], [2.63, 13.15, 12.04], [0.0, 10.52, 12.04], [0.0, 13.15, 14.67], [2.63, 10.52, 14.67], [2.63, 13.15, 14.67], [2.63, 13.15, 17.3], [0.0, 10.52, 17.3], [0.0, 13.15, 19.93], [2.63, 10.52, 19.93], [2.63, 13.15, 19.93], [2.61, 13.14, 22.43], [0.03, 10.51, 22.73], [5.02, 13.44, 25.7], [1.82, 10.41, 26.18], [2.78, 13.6, 27.02], [1.99, 4.71, 46.9], [1.99, 8.39, 46.9], [1.37, 2.61, 46.26], [4.49, 6.55, 46.43], [3.8, 8.41, 46.03], [3.8, 4.69, 46.03], [3.49, 2.61, 45.93], [1.3, 6.55, 45.83], [0.23, 4.03, 44.9], [0.23, 1.18, 44.9], [2.96, 5.09, 44.28], [2.96, 8.01, 44.28], [4.09, 2.61, 43.61], [0.61, 6.55, 43.57], [1.27, 8.5, 43.21], [1.27, 4.6, 43.21], [1.96, 2.61, 42.95], [3.8, 6.55, 42.79], [4.92, 4.03, 42.06], [4.92, 1.18, 42.06], [2.28, 5.11, 41.43], [2.28, 7.99, 41.43], [1.19, 2.61, 40.72], [4.61, 6.55, 40.65], [3.94, 8.52, 40.32], [3.94, 4.58, 40.32], [3.27, 2.61, 40.0], [1.43, 6.55, 39.92], [0.34, 4.05, 39.21], [0.34, 1.16, 39.21], [2.97, 5.11, 38.54], [2.97, 7.99, 38.54], [4.06, 2.61, 37.83], [0.64, 6.55, 37.76], [1.31, 8.52, 37.43], [1.31, 4.58, 37.43], [1.98, 2.61, 37.11], [3.82, 6.55, 37.03], [4.91, 4.05, 36.32], [4.91, 1.16, 36.32], [2.28, 5.11, 35.65], [2.28, 7.99, 35.65], [1.19, 2.61, 34.94], [4.61, 6.55, 34.87], [3.94, 8.52, 34.54], [3.94, 4.58, 34.54], [3.27, 2.61, 34.22], [1.43, 6.55, 34.14], [0.34, 4.05, 33.43], [0.34, 1.16, 33.43], [2.99, 5.13, 32.78], [2.94, 8.0, 32.81], [4.12, 2.6, 32.09], [0.66, 6.53, 31.95], [1.28, 8.54, 31.68], [1.39, 4.58, 31.65], [2.07, 2.61, 31.3], [3.82, 6.65, 31.24], [5.0, 3.99, 30.55], [5.0, 1.22, 30.54], [2.39, 5.08, 29.9], [2.32, 8.0, 29.98], [1.37, 2.6, 29.08], [4.52, 6.53, 29.09], [3.81, 8.54, 28.58], [4.14, 4.51, 28.89], [3.41, 2.61, 28.34], [1.37, 6.66, 28.57], [0.59, 4.39, 27.76], [0.59, 0.82, 27.76], [1.99, 12.6, 46.9], [1.99, 0.5, 46.9], [1.37, 10.49, 46.26], [4.49, 14.44, 46.43], [3.8, 0.53, 46.03], [3.8, 12.57, 46.03], [3.49, 10.49, 45.93], [1.3, 14.44, 45.83], [0.23, 11.92, 44.9], [0.23, 9.07, 44.9], [2.96, 12.98, 44.28], [2.96, 0.12, 44.28], [4.09, 10.49, 43.61], [0.61, 14.44, 43.57], [1.27, 0.62, 43.21], [1.27, 12.48, 43.21], [1.96, 10.49, 42.95], [3.8, 14.44, 42.79], [4.92, 11.92, 42.06], [4.92, 9.06, 42.06], [2.28, 12.99, 41.43], [2.28, 0.1, 41.43], [1.19, 10.49, 40.72], [4.61, 14.44, 40.65], [3.94, 0.63, 40.32], [3.94, 12.47, 40.32], [3.27, 10.49, 40.0], [1.43, 14.44, 39.92], [0.34, 11.94, 39.21], [0.34, 9.05, 39.21], [2.97, 12.99, 38.54], [2.97, 0.1, 38.54], [4.06, 10.49, 37.83], [0.64, 14.44, 37.76], [1.31, 0.63, 37.43], [1.31, 12.46, 37.43], [1.98, 10.49, 37.11], [3.82, 14.44, 37.03], [4.91, 11.94, 36.32], [4.91, 9.05, 36.32], [2.28, 12.99, 35.65], [2.28, 0.1, 35.65], [1.19, 10.49, 34.94], [4.61, 14.44, 34.87], [3.94, 0.63, 34.54], [3.94, 12.47, 34.54], [3.27, 10.49, 34.22], [1.43, 14.44, 34.14], [0.34, 11.94, 33.43], [0.34, 9.05, 33.43], [2.94, 12.99, 32.81], [2.99, 0.08, 32.78], [4.01, 10.49, 32.03], [0.66, 14.46, 31.95], [1.38, 0.63, 31.65], [1.28, 12.45, 31.67], [1.92, 10.5, 31.36], [3.82, 14.33, 31.24], [4.86, 11.97, 30.56], [4.86, 9.02, 30.56], [2.31, 12.99, 29.97], [2.39, 0.13, 29.89], [1.02, 10.5, 29.22], [4.52, 14.45, 29.09], [4.13, 0.7, 28.87], [3.81, 12.45, 28.56], [3.1, 10.49, 28.4], [1.36, 14.34, 28.56], [0.36, 12.13, 27.8], [0.36, 8.85, 27.81]], "relaxed_positions_A": [[2.63, 2.63, 6.86], [5.25, 0.0, 6.95], [0.01, 2.64, 9.45], [2.62, 0.0, 9.45], [2.63, 2.63, 9.39], [2.63, 2.63, 12.04], [0.0, 0.0, 12.04], [0.0, 2.63, 14.67], [2.63, 0.0, 14.67], [2.63, 2.63, 14.67], [2.63, 2.63, 17.3], [0.0, 0.0, 17.3], [0.0, 2.63, 19.93], [2.63, 0.0, 19.93], [2.63, 2.63, 19.93], [2.65, 2.65, 22.53], [5.25, 15.52, 22.62], [5.16, 2.59, 25.75], [2.48, 0.47, 25.9], [2.56, 2.6, 24.87], [2.63, 7.89, 6.86], [5.25, 5.26, 6.95], [0.01, 7.89, 9.45], [2.62, 5.26, 9.45], [2.63, 7.89, 9.39], [2.63, 7.89, 12.04], [0.0, 5.26, 12.04], [0.0, 7.89, 14.67], [2.63, 5.26, 14.67], [2.63, 7.89, 14.67], [2.63, 7.89, 17.3], [0.0, 5.26, 17.3], [0.0, 7.89, 19.93], [2.63, 5.26, 19.93], [2.63, 7.89, 19.93], [2.62, 7.86, 22.45], [5.25, 5.5, 22.6], [5.04, 7.32, 25.83], [2.53, 4.69, 25.98], [2.76, 7.41, 27.01], [2.63, 13.15, 6.86], [5.25, 10.52, 6.95], [0.01, 13.15, 9.45], [2.62, 10.52, 9.45], [2.63, 13.15, 9.39], [2.63, 13.15, 12.04], [0.0, 10.52, 12.04], [0.0, 13.15, 14.67], [2.63, 10.52, 14.67], [2.63, 13.15, 14.67], [2.63, 13.15, 17.3], [0.0, 10.52, 17.3], [0.0, 13.15, 19.93], [2.63, 10.52, 19.93], [2.63, 13.15, 19.93], [2.62, 13.17, 22.45], [-0.0, 10.52, 22.73], [5.05, 13.57, 25.78], [1.82, 10.43, 26.19], [2.77, 13.59, 27.01], [1.99, 4.71, 46.9], [1.99, 8.39, 46.9], [1.37, 2.61, 46.25], [4.49, 6.55, 46.43], [3.8, 8.41, 46.03], [3.8, 4.69, 46.03], [3.49, 2.61, 45.93], [1.3, 6.55, 45.83], [0.23, 4.03, 44.9], [0.23, 1.18, 44.9], [2.97, 5.09, 44.28], [2.96, 8.01, 44.28], [4.09, 2.61, 43.61], [0.62, 6.55, 43.57], [1.28, 8.5, 43.21], [1.28, 4.6, 43.21], [1.97, 2.61, 42.95], [3.81, 6.55, 42.79], [4.93, 4.04, 42.06], [4.93, 1.18, 42.06], [2.29, 5.11, 41.43], [2.29, 7.99, 41.43], [1.2, 2.61, 40.72], [4.62, 6.55, 40.65], [3.94, 8.52, 40.32], [3.94, 4.58, 40.32], [3.27, 2.61, 40.0], [1.43, 6.55, 39.92], [0.34, 4.05, 39.21], [0.34, 1.16, 39.21], [2.97, 5.11, 38.54], [2.97, 7.99, 38.54], [4.06, 2.61, 37.83], [0.64, 6.55, 37.76], [1.31, 8.52, 37.43], [1.32, 4.58, 37.43], [1.99, 2.61, 37.11], [3.83, 6.55, 37.03], [4.92, 4.05, 36.32], [4.91, 1.16, 36.32], [2.29, 5.11, 35.65], [2.29, 7.99, 35.65], [1.2, 2.61, 34.94], [4.62, 6.55, 34.87], [3.94, 8.52, 34.54], [3.94, 4.58, 34.54], [3.27, 2.61, 34.22], [1.43, 6.55, 34.14], [0.34, 4.05, 33.43], [0.34, 1.16, 33.43], [3.0, 5.13, 32.76], [2.94, 8.01, 32.8], [4.12, 2.6, 32.1], [0.66, 6.53, 31.93], [1.28, 8.54, 31.67], [1.39, 4.58, 31.66], [2.07, 2.6, 31.3], [3.82, 6.66, 31.24], [5.02, 3.98, 30.54], [5.02, 1.23, 30.53], [2.38, 5.07, 29.88], [2.31, 7.99, 29.97], [1.36, 2.6, 29.1], [4.51, 6.53, 29.07], [3.8, 8.55, 28.58], [4.13, 4.5, 28.89], [3.4, 2.61, 28.32], [1.36, 6.64, 28.58], [0.57, 4.4, 27.74], [0.57, 0.81, 27.74], [1.99, 12.6, 46.9], [1.99, 0.5, 46.9], [1.37, 10.49, 46.25], [4.49, 14.44, 46.43], [3.8, 0.53, 46.03], [3.8, 12.57, 46.03], [3.49, 10.5, 45.93], [1.3, 14.44, 45.83], [0.23, 11.92, 44.9], [0.23, 9.07, 44.9], [2.97, 12.98, 44.28], [2.96, 0.12, 44.28], [4.09, 10.49, 43.61], [0.62, 14.44, 43.57], [1.28, 0.62, 43.21], [1.28, 12.48, 43.21], [1.97, 10.49, 42.95], [3.81, 14.44, 42.79], [4.93, 11.92, 42.06], [4.93, 9.06, 42.06], [2.29, 13.0, 41.43], [2.29, 0.1, 41.43], [1.2, 10.49, 40.72], [4.62, 14.44, 40.65], [3.94, 0.63, 40.32], [3.94, 12.47, 40.32], [3.27, 10.49, 40.0], [1.43, 14.44, 39.92], [0.34, 11.94, 39.21], [0.34, 9.05, 39.21], [2.97, 13.0, 38.54], [2.97, 0.1, 38.54], [4.06, 10.49, 37.83], [0.64, 14.44, 37.76], [1.31, 0.63, 37.43], [1.32, 12.46, 37.43], [1.99, 10.49, 37.11], [3.83, 14.44, 37.03], [4.92, 11.94, 36.32], [4.91, 9.05, 36.32], [2.29, 13.0, 35.65], [2.29, 0.1, 35.65], [1.2, 10.49, 34.94], [4.62, 14.44, 34.87], [3.94, 0.63, 34.54], [3.94, 12.47, 34.54], [3.27, 10.49, 34.22], [1.43, 14.44, 34.14], [0.34, 11.94, 33.43], [0.34, 9.05, 33.43], [2.94, 12.98, 32.79], [3.0, 0.09, 32.76], [4.0, 10.49, 32.03], [0.66, 14.46, 31.94], [1.39, 0.63, 31.66], [1.28, 12.45, 31.67], [1.92, 10.49, 31.34], [3.82, 14.33, 31.23], [4.85, 11.98, 30.55], [4.85, 9.01, 30.55], [2.31, 12.99, 29.97], [2.38, 0.15, 29.88], [1.0, 10.5, 29.22], [4.51, 14.45, 29.07], [4.13, 0.71, 28.88], [3.8, 12.44, 28.57], [3.08, 10.49, 28.39], [1.36, 14.35, 28.57], [0.35, 12.12, 27.79], [0.35, 8.86, 27.79]], "largest_force_eV_per_A": 0.074}, "notes_on_the_results": {"warnings": ["The joined cell has rearranged, moving an atom of O in K₃OI by 1.9 Å, and another search could end elsewhere."]}, "run_times": ["structure search with the learned potential PET-MAD and D3 (200 atoms): 470 s on 16 vCPUs (AMD EPYC).", "r²SCAN+rVV10 potentials and edges of a bulk crystal in our DFT code, 2 runs (5 to 20 atoms): 9 to 13 s each on 16 vCPUs (AMD EPYC).", "HSE06 band edges of a bulk crystal in our DFT code (5 atoms): 16 s on 16 vCPUs (Intel Xeon).", "HSE06 band edges of a bulk crystal in our DFT code (20 atoms): 14 s on 60 vCPUs (AMD EPYC).", "r²SCAN+rVV10 relaxation of a slab in our DFT code, 5 runs (60 to 200 atoms): 48 to 1,265 s each on 16 vCPUs (AMD EPYC, Intel Xeon).", "r²SCAN+rVV10 single point of a slab in our DFT code, 5 runs (60 to 200 atoms): 32 to 433 s each on 16 vCPUs (Intel Xeon)."]}